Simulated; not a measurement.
{"series": "Core-level shifts of the host's atoms around native defects in SiGe, ordered as zinc blende (the real alloy is random)", "what_changes": "the defect, its site and its charge", "about": "These values are gathered from the members' own records, and the series may have further members that aren't given here. A pair of members is compared in the methods that have both. The methods disagree on it if two put it in opposite orders, each by more than any stated margin, and it's otherwise too close to tell if one is within that margin. Signs are counted likewise. A percentage is null where the mean size is within the margin. Agreement between methods doesn't show that they're right.", "quantities": [{"quantity": "the Ge 2p shift of the defect's own Ge, or else of the one whose bonds it changes most, or if our count of bonds finds none, of the one within 5.5 Å that has the largest initial-state shift, against its own site in the perfect crystal (or, if it's on none, the mean of the sites), in eV", "methods_and_checks": ["Each is a ΔSCF shift in VASP, with a whole core hole, on r²SCAN's structure in a cell of 216 sites, and is positive for a higher binding energy. A small v is a vacancy. This method missed its lab check: r²SCAN's shifts of hosts' atoms were a mean 56% off those measured for the same bonds at surfaces, at interfaces and in films, mostly too large at charged defects and too small at neutral ones, and its shifts of guests were 89% off. That of Si–H in silicon had the wrong sign, and no metal's line was checked. With one k-point, atoms that should be alike beside a deep defect in silicon can differ in their places and shifts, and the most shifted of them is the one given. This host's narrow gap probably gives it the same error."], "members": [{"member": "Ge_i(+2)", "note": "The Ge is part of the defect itself, on no site of Ge's own or sharing one, and has 4 Si at 2.52 to 2.53 Å and 6 Ge at 2.86 Å.", "r²SCAN": 1.51, "HSE06": 1.67, "PBEsol": 1.35}, {"member": "Ge_i(0)", "note": "The Ge is part of the defect itself, on no site of Ge's own or sharing one, and has 3 Ge at 2.43 to 2.63 Å and 4 Si at 2.49 to 2.92 Å. Another Ge shifts the other way, by +0.23 eV in r²SCAN. In the search for starts, the same atoms had a lower state as another defect, so this one is metastable.", "r²SCAN": -0.08, "HSE06": -0.07, "PBEsol": -0.05}, {"member": "Si_i(+2)", "note": "The Ge is on or near a site of its own, 2.9 Å from the nearest part of the defect, and has 5 Si at 2.40 to 2.85 Å. It was chosen for its initial-state shift.", "r²SCAN": 0.7, "HSE06": 0.73, "PBEsol": 0.66}, {"member": "Si_i(0)", "note": "The Ge is part of the defect itself, on no site of Ge's own or sharing one, and has 2 Ge at 2.43 to 2.63 Å and 5 Si at 2.48 to 2.92 Å. Another Ge shifts the other way, by +0.26 eV in r²SCAN.", "r²SCAN": -0.05, "HSE06": -0.04, "PBEsol": -0.03}, {"member": "v_Ge(0)", "note": "The Ge is on or near a site of its own, 3.6 Å from the nearest part of the defect, and has 4 Si at 2.41 to 2.56 Å. It was chosen for its initial-state shift. In the search for starts, the same atoms had a lower state as another defect, so this one is metastable.", "r²SCAN": -0.03, "HSE06": 0.03, "PBEsol": -0.06}], "agreement": {"margin": 0.1, "all methods": {"on_each_member's_sign": {"agree": 2, "disagree": 0, "too_close_to_tell": 3}, "on_each_pair's_order": {"agree": 7, "disagree": 0, "too_close_to_tell": 3}}, "HSE06 against r²SCAN": {"on_each_member's_sign": {"agree": 2, "disagree": 0, "too_close_to_tell": 3}, "on_each_pair's_order": {"agree": 7, "disagree": 0, "too_close_to_tell": 3}, "mean_difference": 0.054, "mean_absolute_difference_as_percent_of_the_mean_size": 11.4, "mean_absolute_difference_in_changes_between_members_as_percent_of_their_mean_size": 8.9}, "PBEsol against r²SCAN": {"on_each_member's_sign": {"agree": 2, "disagree": 0, "too_close_to_tell": 3}, "on_each_pair's_order": {"agree": 7, "disagree": 0, "too_close_to_tell": 3}, "mean_difference": -0.036, "mean_absolute_difference_as_percent_of_the_mean_size": 11.8, "mean_absolute_difference_in_changes_between_members_as_percent_of_their_mean_size": 11.2}}}, {"quantity": "the Si 2p shift of the defect's own Si, or else of the one whose bonds it changes most, or if our count of bonds finds none, of the one within 5.5 Å that has the largest initial-state shift, against its own site in the perfect crystal (or, if it's on none, the mean of the sites), in eV", "methods_and_checks": ["Each is a ΔSCF shift in VASP, with a whole core hole, on r²SCAN's structure in a cell of 216 sites, and is positive for a higher binding energy. A small v is a vacancy. This method missed its lab check: r²SCAN's shifts of hosts' atoms were a mean 56% off those measured for the same bonds at surfaces, at interfaces and in films, mostly too large at charged defects and too small at neutral ones, and its shifts of guests were 89% off. That of Si–H in silicon had the wrong sign, and no metal's line was checked. In our tests on a few gas molecules, the frozen core of this PAW file for Si made Si 2p shifts about 10% larger than all-electron ΔSCF's in PySCF with bonds to F or Cl, and about 20% with bonds to O. With one k-point, atoms that should be alike beside a deep defect in silicon can differ in their places and shifts, and the most shifted of them is the one given. This host's narrow gap probably gives it the same error."], "members": [{"member": "Ge_i(+2)", "note": "The Si is on or near a site of its own, 2.5 Å from the nearest part of the defect, and has 5 Ge at 2.40 to 2.53 Å. It was chosen for its initial-state shift. With the hole the far atoms feel only part of the charge that they do of a hole in the perfect crystal (68% in r²SCAN). So some charge may have fallen towards that hole, or another final state may lie close by, and this shift is less sure.", "r²SCAN": 0.82, "HSE06": 0.84, "PBEsol": 0.76}, {"member": "Ge_i(0)", "note": "The Si is part of the defect itself, on no site of Si's own or sharing one, and has 4 Ge at 2.38 to 2.57 Å and 3 Si at 2.89 to 2.93 Å. Another Si's initial-state shift in r²SCAN is the other way, +0.21 eV against this one's -0.06. In the search for starts, the same atoms had a lower state as another defect, so this one is metastable.", "r²SCAN": -0.21, "HSE06": -0.2, "PBEsol": -0.15}, {"member": "Si_i(+2)", "note": "The Si is part of the defect itself, on no site of Si's own or sharing one, and has 4 Si at 2.48 to 2.49 Å and 6 Ge at 2.85 Å. With the hole the lowest empty level lies only 0.11 eV in PBEsol above the highest filled one, at this k-point. So some charge may have fallen towards that hole, or another final state may lie close by, and this shift is less sure.", "r²SCAN": 1.55, "HSE06": 1.79, "PBEsol": 1.39}, {"member": "Si_i(0)", "note": "The Si is part of the defect itself, on no site of Si's own or sharing one, and has 4 Si at 2.35 to 2.49 Å and 1 Ge at 2.56 Å.", "r²SCAN": 0.13, "HSE06": 0.14, "PBEsol": 0.11}], "agreement": {"margin": 0.1, "all methods": {"on_each_member's_sign": {"agree": 4, "disagree": 0}, "on_each_pair's_order": {"agree": 6, "disagree": 0}}, "HSE06 against r²SCAN": {"on_each_member's_sign": {"agree": 4, "disagree": 0}, "on_each_pair's_order": {"agree": 6, "disagree": 0}, "mean_difference": 0.07, "mean_absolute_difference_as_percent_of_the_mean_size": 10.3, "mean_absolute_difference_in_changes_between_members_as_percent_of_their_mean_size": 11.7}, "PBEsol against r²SCAN": {"on_each_member's_sign": {"agree": 4, "disagree": 0}, "on_each_pair's_order": {"agree": 6, "disagree": 0}, "mean_difference": -0.045, "mean_absolute_difference_as_percent_of_the_mean_size": 11.1, "mean_absolute_difference_in_changes_between_members_as_percent_of_their_mean_size": 11.7}}}]}